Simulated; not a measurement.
{"series": "Covers on the 0.84 nm (001) film of NiSi (MnP type) with both faces ending in Si that, as cut, lies 0.59 Å above the next layer, of Ni", "what_changes": "the element on its upper face, at 5.9 atoms per nm²", "about": "These values are gathered from the members' own records, and the series may have further members that aren't given here. A pair of members is compared in the methods that have both. The methods disagree on it if two put it in opposite orders, each by more than any stated margin, and it's otherwise too close to tell if one is within that margin. Signs are counted likewise. A percentage is null where the mean size is within the margin. Agreement between methods doesn't show that they're right.", "quantities": [{"quantity": "the change in the ballistic conductance along [010], in % of the bare film's", "methods_and_checks": ["Plane-wave DFT in VASP, for perfect, free-standing cuts through the crystal, relaxed in r²SCAN, and scaled to each other method's lattice. The cover has one atom in each repeat of the bare film, or 5.9 per nm². It's perfectly ordered, so it changes the bands but scatters nothing. Its atoms lie 3.3 Å apart, in rows that are 5.1 Å apart and run at 0° to [010] and 90° to [100]. Sizes are nominal. The ballistic conductance counts the open channels at 300 K, and isn't a resistivity. It hasn't been checked against measurements."], "members": [{"member": "Cl", "note": "Of the bare film. It has moments in r²SCAN, unlike the bulk in these runs. r²SCAN tends to overestimate a metal's moments, so they may be too large or spurious. Of the bare film. Only r²SCAN's values are of a state with spin, as the other methods' final runs have none, which is part of their spread. Of the bare film. Of the bare film. In r²SCAN two starts ended in different states of the spins. ", "r²SCAN": -8.0, "PBEsol": -10.0, "RPBE": -11.0}, {"member": "F", "note": "Of the bare film. It has moments in r²SCAN, unlike the bulk in these runs. r²SCAN tends to overestimate a metal's moments, so they may be too large or spurious. Of the bare film. Only r²SCAN's values are of a state with spin, as the other methods' final runs have none, which is part of their spread. Of the bare film. Of the bare film. In r²SCAN two starts ended in different states of the spins. ", "r²SCAN": -4.0, "PBEsol": -6.0, "RPBE": -8.0}, {"member": "H", "note": "Of the bare film. It has moments in r²SCAN, unlike the bulk in these runs. r²SCAN tends to overestimate a metal's moments, so they may be too large or spurious. Of the bare film. Only r²SCAN's values are of a state with spin, as the other methods' final runs have none, which is part of their spread. Of the bare film. Of the bare film. In r²SCAN two starts ended in different states of the spins. ", "r²SCAN": -19.0, "PBEsol": -20.0, "RPBE": -18.0}, {"member": "N", "note": "It has moments in r²SCAN, unlike the bulk in these runs. r²SCAN tends to overestimate a metal's moments, so they may be too large or spurious. Only r²SCAN's values are of a state with spin, as the other methods' final runs have none, which is part of their spread. In r²SCAN its moments gain under 5 meV, and weren't checked on denser k-points, so the state with no spin may be as low. In r²SCAN two starts ended in different states of the spins. ", "r²SCAN": 18.0, "PBEsol": 8.0, "RPBE": 6.0}, {"member": "O", "note": "Of the bare film. It has moments in r²SCAN, unlike the bulk in these runs. r²SCAN tends to overestimate a metal's moments, so they may be too large or spurious. Of the bare film. Only r²SCAN's values are of a state with spin, as the other methods' final runs have none, which is part of their spread. Of the bare film. Of the bare film. In r²SCAN two starts ended in different states of the spins. ", "r²SCAN": -13.0, "PBEsol": -17.0, "RPBE": -18.0}], "agreement": {"margin": 3.0, "all methods": {"on_each_member's_sign": {"agree": 5, "disagree": 0}, "on_each_pair's_order": {"agree": 8, "disagree": 0, "too_close_to_tell": 2}}, "PBEsol against r²SCAN": {"on_each_member's_sign": {"agree": 5, "disagree": 0}, "on_each_pair's_order": {"agree": 9, "disagree": 0, "too_close_to_tell": 1}, "mean_difference": -3.8, "mean_absolute_difference_as_percent_of_the_mean_size": 30.6, "mean_absolute_difference_in_changes_between_members_as_percent_of_their_mean_size": 24.1}, "RPBE against r²SCAN": {"on_each_member's_sign": {"agree": 5, "disagree": 0}, "on_each_pair's_order": {"agree": 8, "disagree": 0, "too_close_to_tell": 2}, "mean_difference": -4.6, "mean_absolute_difference_as_percent_of_the_mean_size": 40.3, "mean_absolute_difference_in_changes_between_members_as_percent_of_their_mean_size": 33.7}}}, {"quantity": "the change in the ballistic conductance along [100], in % of the bare film's", "methods_and_checks": ["Plane-wave DFT in VASP, for perfect, free-standing cuts through the crystal, relaxed in r²SCAN, and scaled to each other method's lattice. The cover has one atom in each repeat of the bare film, or 5.9 per nm². It's perfectly ordered, so it changes the bands but scatters nothing. Its atoms lie 3.3 Å apart, in rows that are 5.1 Å apart and run at 0° to [010] and 90° to [100]. Sizes are nominal. The ballistic conductance counts the open channels at 300 K, and isn't a resistivity. It hasn't been checked against measurements."], "members": [{"member": "Cl", "note": "Of the bare film. It has moments in r²SCAN, unlike the bulk in these runs. r²SCAN tends to overestimate a metal's moments, so they may be too large or spurious. Of the bare film. Only r²SCAN's values are of a state with spin, as the other methods' final runs have none, which is part of their spread. Of the bare film. Of the bare film. In r²SCAN two starts ended in different states of the spins. ", "r²SCAN": 0.0, "PBEsol": -15.0, "RPBE": -18.0}, {"member": "F", "note": "Of the bare film. It has moments in r²SCAN, unlike the bulk in these runs. r²SCAN tends to overestimate a metal's moments, so they may be too large or spurious. Of the bare film. Only r²SCAN's values are of a state with spin, as the other methods' final runs have none, which is part of their spread. Of the bare film. Of the bare film. In r²SCAN two starts ended in different states of the spins. ", "r²SCAN": -1.0, "PBEsol": -15.0, "RPBE": -18.0}, {"member": "H", "note": "Of the bare film. It has moments in r²SCAN, unlike the bulk in these runs. r²SCAN tends to overestimate a metal's moments, so they may be too large or spurious. Of the bare film. Only r²SCAN's values are of a state with spin, as the other methods' final runs have none, which is part of their spread. Of the bare film. Of the bare film. In r²SCAN two starts ended in different states of the spins. ", "r²SCAN": -15.0, "PBEsol": -26.0, "RPBE": -27.0}, {"member": "N", "note": "It has moments in r²SCAN, unlike the bulk in these runs. r²SCAN tends to overestimate a metal's moments, so they may be too large or spurious. Only r²SCAN's values are of a state with spin, as the other methods' final runs have none, which is part of their spread. In r²SCAN its moments gain under 5 meV, and weren't checked on denser k-points, so the state with no spin may be as low. In r²SCAN two starts ended in different states of the spins. ", "r²SCAN": 0.0, "PBEsol": -10.0, "RPBE": -16.0}, {"member": "O", "note": "Of the bare film. It has moments in r²SCAN, unlike the bulk in these runs. r²SCAN tends to overestimate a metal's moments, so they may be too large or spurious. Of the bare film. Only r²SCAN's values are of a state with spin, as the other methods' final runs have none, which is part of their spread. Of the bare film. Of the bare film. In r²SCAN two starts ended in different states of the spins. ", "r²SCAN": 6.0, "PBEsol": -12.0, "RPBE": -18.0}], "agreement": {"margin": 3.0, "all methods": {"on_each_member's_sign": {"agree": 1, "disagree": 1, "too_close_to_tell": 3}, "on_each_pair's_order": {"agree": 4, "disagree": 0, "too_close_to_tell": 6}}, "PBEsol against r²SCAN": {"on_each_member's_sign": {"agree": 1, "disagree": 1, "too_close_to_tell": 3}, "on_each_pair's_order": {"agree": 4, "disagree": 0, "too_close_to_tell": 6}, "mean_difference": -13.6, "mean_absolute_difference_as_percent_of_the_mean_size": 309.1, "mean_absolute_difference_in_changes_between_members_as_percent_of_their_mean_size": 46.5}, "RPBE against r²SCAN": {"on_each_member's_sign": {"agree": 1, "disagree": 1, "too_close_to_tell": 3}, "on_each_pair's_order": {"agree": 4, "disagree": 0, "too_close_to_tell": 6}, "mean_difference": -17.4, "mean_absolute_difference_as_percent_of_the_mean_size": 395.5, "mean_absolute_difference_in_changes_between_members_as_percent_of_their_mean_size": 60.5}}}]}